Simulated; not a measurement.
{"reaction": "Al(CH3CH(CH3)O)(CH3)2 + SiH4 → Al(CH3CH(CH3)O)(SiH3)(CH3) + CH4", "what": "Silylation in the gas: the SiH3 of SiH4 takes the place of CH3 on Al, and that leaves with its H.", "abbreviations": {"CH3CH(CH3)O": "isopropoxide"}, "about": "One reaction of two uncharged molecules in the gas. The first is a precursor for atomic layer or chemical vapour deposition, a fragment of one or the product of its earlier exchanges, and the other a co-reactant, etchant, by-product or radical that it may meet. Such reactions run where doses overlap, and are only analogues of those on a surface. The reaction was listed by rule, so the same pair may react faster in another way, and its molecules may never have been made. Each is taken as a monomer, though some, such as BH3 and many of Al's, dimerise. Formulas show which atoms are joined, and no multiple bonds.", "method": {"program": "PySCF 2.15.1, in Gaussian basis sets with density fitting. Elements beyond Kr have scalar-relativistic core potentials, and lighter ones no relativity.", "search": "The learned potential OrbMol-v2 searched each molecule's shapes, conformers and spins. It sought the path from random guesses with the bonds half made, and by drawing the free molecules together, and followed each saddle down on both sides. Isomers of one complex are taken to interconvert freely.", "structures": "The lowest few forms of each molecule and the lowest path's saddles were relaxed in ωB97X-D3(BJ), in def2-TZVP with def2-SVP on C and H. So were that path's intermediates, and the reactants' complex and the deepest one where the potential binds them by over 34 kJ/mol, in one whole spin. That functional also gave the harmonic vibrations (by finite differences), the dipoles, the Mayer bond orders and the Hirshfeld charges, whose free atoms are spherical, spin-restricted Hartree–Fock ones.", "energies": "Single points on those structures in def2-TZVPD, with no counterpoise correction. ωB97M-V is the main method, and each molecule has the spin that is lowest in it. Open shells are unrestricted, and so is a singlet saddle, pair's complex or molecule with a partly filled d shell, where ωB97X-D3(BJ) finds that lower. Those states were tested for stability only in that functional, from which the others start. The d⁰ molecules of Cr, Ru and Os were tested too, unless a doubt says otherwise, but are taken as open shells only where all four functionals prefer that by 8 kJ/mol or more, since exact exchange favours it. Other singlet molecules are restricted and untested. r²SCAN has no exact exchange, and usually puts barriers too low. Spin–orbit coupling is left out, but for the levels of free O, OH and halogen atoms, which are from separate first-order PBE0 runs in our DFT code.", "CCSD(T)": "On restricted Hartree–Fock orbitals with a frozen core, in def2-TZVPP, plus MP2's change on going to def2-QZVPP. It isn't extrapolated to a complete basis. Transition metals' outer s and p shells, and the d shells of Ga to Br and In to I, are correlated in these valence bases with no counterpoise correction, which overbinds their saddles and complexes (by up to 26 kJ/mol, or 39%, in a few tests in MP2).", "thermal_terms": "Ideal gases at 1 bar, of rigid rotors with unscaled harmonic vibrations, each in one conformer. The entropy of modes under about 100 cm⁻¹ is damped by Grimme's formula. All the methods share these terms.", "rates": "Transition-state theory from the free reactants over each saddle, with Eckart's tunnelling. That is in series with their meeting, as hard spheres 5 Å across, and with the products' parting, by detailed balance with such a meeting (or for a single product, with its falling apart at kT/h). They're forward rates, in the limit of high pressure, with any complex in a steady state. An error of 10 kJ/mol changes one eightfold at 300 °C. The shared entropies' error can be tenfold too, and isn't in the spread."}, "known_errors": ["Against measurements on small molecules, ωB97M-V missed three of our five marks. Its reaction enthalpies are off by 7 kJ/mol on average (8%) in 27 cases with no transition metal, which passed, and by 20 (24%) in 14 with one, which missed. Its 16 rates of abstraction are off threefold on average, which passed. Its 12 other rates are off twentyfold, and their changes between like cases by 106%, which missed. The worst are its only two of transition metals: Ti(NMe2)4 with NH3 is ten million times too slow, for no known reason, and Fe(CO)4 with H2, which changes spin, 20,000 times too fast. Its 20 activation energies are off by 7 kJ/mol (42%), which missed. In that order CCSD(T), which lacks that Ti case, is off by 6%, 16%, elevenfold, eightfold and 21%. Four more cases have no calculated rate. Nearly all the rates are of silanes and germanes, and none is of Mo, W, Ru, Rh or Ir, nor of an exchange between centres, a silylation, an addition to an oxo or a transfer of O.", "In 47 random cases with a rate, most of them small, a separate search from other random starts gave one over ten times higher in 1 (2%), by 300,000 times, and over ten times lower in 2.", "DFT refines only the potential's lowest saddle for a stage, unless that fails. "], "molecules": {"Al(CH3CH(CH3)O)(CH3)2": {"spin": "singlet", "reacting_bonds": ["Al–C 1.95 Å, order 1.08"], "charges_e": ["Al +0.61"], "dipole_D": 0.99, "symmetry_number": 1}, "SiH4": {"spin": "singlet", "reacting_bonds": ["H–Si 1.48 Å, order 0.96"], "dipole_D": 0.0, "symmetry_number": 12}, "Al(CH3CH(CH3)O)(SiH3)(CH3)": {"spin": "singlet", "reacting_bonds": ["Al–Si 2.44 Å, order 0.92"], "charges_e": ["Al +0.52"], "dipole_D": 0.62, "symmetry_number": 1}, "CH4": {"spin": "singlet", "reacting_bonds": ["H–C 1.10 Å, order 1.00"], "dipole_D": 0.0, "symmetry_number": 12}}, "reaction_enthalpy_at_298_K_kJ_mol": {"ωB97M-V": 4.3, "PW6B95-D3(BJ)": -8.5, "PBE0-D3(BJ)": -12.3, "r²SCAN-D4": -5.2, "CCSD(T)": -1.1, "range": "16.6 kJ/mol, of values near zero", "signs": "differ"}, "of_which_zero_point_kJ_mol": 7.6, "reaction_entropy_at_298_K_J_mol_K": -13.4, "ωB97M-V_reaction_free_energy_at_1_bar_kJ_mol": {"100 °C": 9.3, "200 °C": 10.4, "300 °C": 11.7, "400 °C": 12.9}, "paths": [{"whole_spin": "singlet", "tries": 208, "path": "The lowest found. A lower one may exist.", "stages": [{"saddle_between": "the reactants' complex and the products' complex, by descents on the potential, whose saddle is like this one", "imaginary_mode_cm-1": "1422i", "enthalpy_over_the_free_reactants_at_298_K_kJ_mol": {"ωB97M-V": 155.3, "PW6B95-D3(BJ)": 139.5, "PBE0-D3(BJ)": 122.5, "r²SCAN-D4": 120.4, "CCSD(T)": 156.3, "range": "35.9 kJ/mol, 26% of their mean size", "signs": "agree"}, "of_which_zero_point_kJ_mol": 1.3, "entropy_at_298_K_J_mol_K": -151.4, "parting": ["Al–C 2.11 Å, order 0.67", "H–Si 1.89 Å, order 0.37"], "forming": ["Al–Si 2.63 Å, order 0.45", "H–C 1.51 Å, order 0.32"], "other_bonds_between_the_two": ["Al–H 1.67 Å, order 0.29"], "charge_on_the_first_reactants_atoms_e": 0.03, "structure_Å": "Al 0.00 0.00 0.00; C 0.32 0.17 2.08; H -0.45 0.21 2.86; H 0.69 -0.88 2.08; H 1.15 0.83 2.34; C 1.60 0.46 -1.00; H 1.39 0.53 -2.08; H 2.01 1.43 -0.66; H 2.38 -0.30 -0.86; C -3.40 -1.42 -0.69; H -3.43 -0.37 -1.02; H -3.27 -2.05 -1.58; H -4.37 -1.66 -0.22; C -2.25 -1.65 0.28; H -2.41 -0.99 1.17; C -2.18 -3.09 0.78; H -1.35 -3.22 1.48; H -3.11 -3.38 1.28; H -2.02 -3.77 -0.08; O -1.03 -1.31 -0.35; Si -1.58 2.11 0.03; H -1.78 2.03 -1.45; H -1.02 3.46 0.33; H -0.55 1.03 1.19; H -2.92 2.00 0.67"}]}], "rates": {"°C": [100, 200, 300, 400], "log10_rate_constant_cm3_per_molecule_and_s": {"ωB97M-V": [-35.3, -30.9, -27.9, -25.7], "PW6B95-D3(BJ)": [-33.1, -29.1, -26.4, -24.4], "PBE0-D3(BJ)": [-30.8, -27.3, -24.9, -23.1], "r²SCAN-D4": [-30.5, -27.0, -24.7, -23.0], "CCSD(T)": [-35.5, -31.0, -27.9, -25.8], "range": [5.0, 4.0, 3.2, 2.8]}, "ωB97M-V_log10_chance_per_collision": [-26.0, -21.6, -18.6, -16.4], "ωB97M-V_limited_at_300_°C_by": "a saddle", "ωB97M-V_tunnelling_factor_at_the_highest_saddle": [5.4, 2.5, 1.8, 1.5]}, "run_times": ["search over shapes, conformers and spins, with the learned potential OrbMol-v2, 4 runs (5 to 20 atoms): 9 to 70 s each on 4 vCPUs (AMD EPYC, Intel Xeon).", "ωB97X-D3(BJ) relaxations and vibrations, and single points in four functionals, in PySCF, 2 runs (20 atoms): 726 to 1,399 s each on 8 vCPUs (AMD EPYC).", "ωB97X-D3(BJ) relaxations and vibrations, and single points in four functionals, in PySCF, 2 runs (5 atoms): 15 to 24 s each on 4 vCPUs (AMD EPYC).", "search for a reaction's path, with the learned potential OrbMol-v2, 2 runs (25 atoms): 826 to 1,293 s each on 16 vCPUs (AMD EPYC).", "ωB97X-D3(BJ) saddle search and vibrations, and single points in four functionals, in PySCF (25 atoms): 2,074 s on 8 vCPUs (Intel Xeon).", "CCSD(T) in a triple-zeta basis, and MP2 in that and a quadruple-zeta one, in PySCF (25 atoms): 4,302 s on 32 vCPUs (AMD EPYC).", "CCSD(T) in a triple-zeta basis, and MP2 in that and a quadruple-zeta one, in PySCF, 2 runs (20 atoms): 2,099 to 2,644 s each on 16 vCPUs (Intel Xeon).", "CCSD(T) in a triple-zeta basis, and MP2 in that and a quadruple-zeta one, in PySCF, 2 runs (5 atoms): 7 to 38 s each on 4 vCPUs (AMD EPYC)."]}